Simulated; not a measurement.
{"formula": "KLiWO4", "space_group": "Cc", "property": "effective masses", "method": {"name": "r²SCAN without spin–orbit coupling or phonons, as the bare bands' conductivity masses, averaged over each edge's carriers at 300 K", "program": "The DFT code and BoltzTraP2 26.3.1", "known_error": "We have no test on bands as narrow as its holes', whose masses depend strongly on the functional, and whose real carriers often hop as small polarons, while in our tests the electrons' masses of 12 semiconductors were 8% off HSE06's."}, "notes": ["A carrier's mass is the harmonic mean over directions.", "The distance to the next band is the least at one k-point, among the states within 0.1 eV of the edge.", "A density-of-states mass gives the effective density of states at 300 K, and can lie under the conductivity mass where a band isn't parabolic.", "Coordinates of k are in the reciprocal axes of the conventional cell.", "The remaining notes are on the crystal's structure and ground state.", "In a wide-gap oxide of Ti, V, Nb, Ta, Mo or W, the gap in r²SCAN is typically 0 to 15% below the measured edge of absorption, by our tests."], "values": {"electron_mass_mₑ": 1.2, "electron_masses_by_direction_mₑ": {"at 15° from c": 0.87, "at 15° from the normal to the bc plane": 1.2, "along b": 2.1}, "electron_density_of_states_mass_mₑ": 1.1, "effective_density_of_conduction_states_at_300_K_per_cm3": 2.9e+19, "conduction_bottom_at": "Γ", "distance_to_the_next_conduction_band_eV": 0.11, "hole_mass_mₑ": 8.8, "hole_masses_by_direction_mₑ": {"at 3° from c": 4.0, "along b": 19, "at 3° from the normal to the bc plane": 27}, "hole_density_of_states_mass_mₑ": 9.3, "effective_density_of_valence_states_at_300_K_per_cm3": 7.1e+20, "valence_top_at": "zone-boundary point k = (1, 0, 0)", "distance_to_the_next_valence_band_eV": 0.01}, "structure": {"cell": {"a": 9.42, "b": 5.54, "c": 9.825, "beta": 111.56}, "sites": [["K", "4a", 0, 0.2134, 0], ["Li", "4a", 0.1208, 0.2376, 0.3706], ["W", "4a", 0.2457, 0.2484, 0.7471], ["O", "4a", 0.1009, 0.0685, 0.7726], ["O", "4a", 0.208, 0.4413, 0.267], ["O", "4a", 0.2486, 0.1946, 0.5697], ["O", "4a", 0.4272, 0.1735, 0.8804]], "relaxed_in": "r²SCAN", "starting_structure": "a guess, made by putting other elements into another crystal's structure, and relaxing or resizing it with learned potentials"}, "ground_state": {"method": "r²SCAN", "program": "dft", "energy_above_hull_meV_per_atom": 0, "magnetic_order": "none"}, "run_times": {"this_property": ["r²SCAN single point with band energies, 5 runs (14 atoms, 48 k-points): from 15 s (bands at 78 k-points) to 42 s (bands at 320 k-points) on 16 vCPUs (Intel Xeon), summing to 2.3 min.", "BoltzTraP2, band interpolation and Boltzmann transport (14 atoms, 12 bands, 515 irreducible k-points): 8 s on 4 vCPUs (AMD EPYC).", "Together these used 37 vCPU-minutes."]}}